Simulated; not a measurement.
{"series": "On bare amorphous HfO₂, MF₄ hands one F to one Hf atom, while the rest of it bonds to an O atom", "what_changes": "the central atom M", "about": "These values are gathered from the members' own records, and the series may have further members that aren't given here. A pair of members is compared in the methods that have both. The methods disagree on it if two put it in opposite orders, each by more than any stated margin, and it's otherwise too close to tell if one is within that margin. Signs are counted likewise. A percentage is null where the mean size is within the margin. Agreement between methods doesn't show that they're right.", "quantities": [{"quantity": "the barrier from the lowest earlier minimum on the surface to the saddle, in eV", "methods_and_checks": ["A model of a step in thermal atomic layer etching. Materials and reagents are varied systematically, so this pair needn't be a known or workable etch. A star marks what is bound to the surface. Each gas is the one written molecule, though some would condense or form dimers, as those of Al and Ga do strongly. Plane-wave PAW DFT on slabs in the DFT code, with no zero-point terms. A learned potential proposed the structures, r²SCAN+rVV10 converged them, and any other method is a single point on those. This sort of step hasn't been checked against measurements on surfaces. RPBE has no dispersion term, so can put a state that dispersion binds, as it does a large adsorbed molecule, far too high. The methods' agreement is therefore also counted without it. A search with twice the effort and another seed led DFT to a highest saddle or a product over 0.1 eV lower in 8 of 28 repeated cases (by up to 1.19 eV), and to another sort of outcome in 3. On bare oxides alone, it found a lower one in 4 of 7. Products in which the halogen has also taken the site of one of the surface's O weren't sought, so the series leave out the few that turned up. "], "members": [{"member": "C", "note": "O* + CF₄ → O–CF₃* + F*. C goes to a bridging O of the same Hf atom. Its own record lists a doubt.", "r²SCAN+rVV10": 1.66, "HSE06-D3(BJ)": 1.92, "rev-vdW-DF2": 1.51, "RPBE": 1.63, "ωB97M-V": 1.87}, {"member": "S", "note": "O* + SF₄ → O–SF₃* + F*. S goes to a bridging O that isn't bonded to that Hf atom. A path with no barrier was found."}, {"member": "Si", "note": "O* + SiF₄ → O–SiF₃* + F*. Si goes to a bridging O that isn't bonded to that Hf atom. A path with no barrier was found."}, {"member": "Ti", "note": "O* + TiF₄ → O–TiF₃* + F*. Ti goes to a bridging O of the same Hf atom. The Ti–O bond is already made at the path's start, and its forming may have a barrier. No path was converged up to one of its minima, so a higher saddle may lie there. Its own record lists a doubt.", "r²SCAN+rVV10": 0.9, "HSE06-D3(BJ)": 0.93, "rev-vdW-DF2": 0.89, "RPBE": 0.83, "ωB97M-V": 1.03}], "agreement": {"margin": 0.03, "all methods but RPBE": {"on_each_member's_sign": {"agree": 2, "disagree": 0}, "on_each_pair's_order": {"agree": 1, "disagree": 0}}, "all methods": {"on_each_member's_sign": {"agree": 2, "disagree": 0}, "on_each_pair's_order": {"agree": 1, "disagree": 0}}, "HSE06-D3(BJ) against r²SCAN+rVV10": {"on_each_member's_sign": {"agree": 2, "disagree": 0}, "on_each_pair's_order": {"agree": 1, "disagree": 0}, "mean_difference": 0.145, "mean_absolute_difference_as_percent_of_the_mean_size": 11.3, "mean_absolute_difference_in_changes_between_members_as_percent_of_their_mean_size": 30.3}, "rev-vdW-DF2 against r²SCAN+rVV10": {"on_each_member's_sign": {"agree": 2, "disagree": 0}, "on_each_pair's_order": {"agree": 1, "disagree": 0}, "mean_difference": -0.08, "mean_absolute_difference_as_percent_of_the_mean_size": 6.2, "mean_absolute_difference_in_changes_between_members_as_percent_of_their_mean_size": 18.4}, "ωB97M-V against r²SCAN+rVV10": {"on_each_member's_sign": {"agree": 2, "disagree": 0}, "on_each_pair's_order": {"agree": 1, "disagree": 0}, "mean_difference": 0.17, "mean_absolute_difference_as_percent_of_the_mean_size": 13.3, "mean_absolute_difference_in_changes_between_members_as_percent_of_their_mean_size": 10.5}, "RPBE against r²SCAN+rVV10": {"on_each_member's_sign": {"agree": 2, "disagree": 0}, "on_each_pair's_order": {"agree": 1, "disagree": 0}, "mean_difference": -0.05, "mean_absolute_difference_as_percent_of_the_mean_size": 3.9, "mean_absolute_difference_in_changes_between_members_as_percent_of_their_mean_size": 5.3}}}, {"quantity": "the largest rise on the whole way from the reactants to the products, any desorption included, in eV", "methods_and_checks": ["A model of a step in thermal atomic layer etching. Materials and reagents are varied systematically, so this pair needn't be a known or workable etch. A star marks what is bound to the surface. Each gas is the one written molecule, though some would condense or form dimers, as those of Al and Ga do strongly. Plane-wave PAW DFT on slabs in the DFT code, with no zero-point terms. A learned potential proposed the structures, r²SCAN+rVV10 converged them, and any other method is a single point on those. This sort of step hasn't been checked against measurements on surfaces. RPBE has no dispersion term, so can put a state that dispersion binds, as it does a large adsorbed molecule, far too high. The methods' agreement is therefore also counted without it. A search with twice the effort and another seed led DFT to a highest saddle or a product over 0.1 eV lower in 8 of 28 repeated cases (by up to 1.19 eV), and to another sort of outcome in 3. On bare oxides alone, it found a lower one in 4 of 7. Products in which the halogen has also taken the site of one of the surface's O weren't sought, so the series leave out the few that turned up. "], "members": [{"member": "C", "note": "O* + CF₄ → O–CF₃* + F*. C goes to a bridging O of the same Hf atom. Its own record lists a doubt.", "r²SCAN+rVV10": 1.66, "HSE06-D3(BJ)": 1.92, "rev-vdW-DF2": 1.51, "RPBE": 1.9, "ωB97M-V": 1.87}, {"member": "S", "note": "O* + SF₄ → O–SF₃* + F*. S goes to a bridging O that isn't bonded to that Hf atom. No saddle was found on its path. Its own record lists a doubt.", "r²SCAN+rVV10": 0.0}, {"member": "Si", "note": "O* + SiF₄ → O–SiF₃* + F*. Si goes to a bridging O that isn't bonded to that Hf atom. A path with no barrier was found. The rise from the adsorbed complex is unknown."}, {"member": "Ti", "note": "O* + TiF₄ → O–TiF₃* + F*. Ti goes to a bridging O of the same Hf atom. The Ti–O bond is already made at the path's start, and its forming may have a barrier. No path was converged up to one of its minima, so a higher saddle may lie there. Its own record lists a doubt.", "r²SCAN+rVV10": 0.9, "HSE06-D3(BJ)": 0.93, "rev-vdW-DF2": 0.89, "RPBE": 0.83, "ωB97M-V": 1.03}], "agreement": {"margin": 0.03, "all methods but RPBE": {"on_each_member's_sign": {"agree": 2, "disagree": 0}, "on_each_pair's_order": {"agree": 1, "disagree": 0}}, "all methods": {"on_each_member's_sign": {"agree": 2, "disagree": 0}, "on_each_pair's_order": {"agree": 1, "disagree": 0}}, "HSE06-D3(BJ) against r²SCAN+rVV10": {"on_each_member's_sign": {"agree": 2, "disagree": 0}, "on_each_pair's_order": {"agree": 1, "disagree": 0}, "mean_difference": 0.145, "mean_absolute_difference_as_percent_of_the_mean_size": 11.3, "mean_absolute_difference_in_changes_between_members_as_percent_of_their_mean_size": 30.3}, "rev-vdW-DF2 against r²SCAN+rVV10": {"on_each_member's_sign": {"agree": 2, "disagree": 0}, "on_each_pair's_order": {"agree": 1, "disagree": 0}, "mean_difference": -0.08, "mean_absolute_difference_as_percent_of_the_mean_size": 6.2, "mean_absolute_difference_in_changes_between_members_as_percent_of_their_mean_size": 18.4}, "ωB97M-V against r²SCAN+rVV10": {"on_each_member's_sign": {"agree": 2, "disagree": 0}, "on_each_pair's_order": {"agree": 1, "disagree": 0}, "mean_difference": 0.17, "mean_absolute_difference_as_percent_of_the_mean_size": 13.3, "mean_absolute_difference_in_changes_between_members_as_percent_of_their_mean_size": 10.5}, "RPBE against r²SCAN+rVV10": {"on_each_member's_sign": {"agree": 2, "disagree": 0}, "on_each_pair's_order": {"agree": 1, "disagree": 0}, "mean_difference": 0.085, "mean_absolute_difference_as_percent_of_the_mean_size": 12.1, "mean_absolute_difference_in_changes_between_members_as_percent_of_their_mean_size": 40.8}}}, {"quantity": "the saddle's energy from the gas, in eV", "methods_and_checks": ["A model of a step in thermal atomic layer etching. Materials and reagents are varied systematically, so this pair needn't be a known or workable etch. A star marks what is bound to the surface. Each gas is the one written molecule, though some would condense or form dimers, as those of Al and Ga do strongly. Plane-wave PAW DFT on slabs in the DFT code, with no zero-point terms. A learned potential proposed the structures, r²SCAN+rVV10 converged them, and any other method is a single point on those. This sort of step hasn't been checked against measurements on surfaces. RPBE has no dispersion term, so can put a state that dispersion binds, as it does a large adsorbed molecule, far too high. The methods' agreement is therefore also counted without it. A search with twice the effort and another seed led DFT to a highest saddle or a product over 0.1 eV lower in 8 of 28 repeated cases (by up to 1.19 eV), and to another sort of outcome in 3. On bare oxides alone, it found a lower one in 4 of 7. Products in which the halogen has also taken the site of one of the surface's O weren't sought, so the series leave out the few that turned up. "], "members": [{"member": "C", "note": "O* + CF₄ → O–CF₃* + F*. C goes to a bridging O of the same Hf atom. Its own record lists a doubt.", "r²SCAN+rVV10": 1.16, "HSE06-D3(BJ)": 1.58, "rev-vdW-DF2": 1.21, "RPBE": 1.9, "ωB97M-V": 1.39}, {"member": "S", "note": "O* + SF₄ → O–SF₃* + F*. S goes to a bridging O that isn't bonded to that Hf atom. A path with no barrier was found."}, {"member": "Si", "note": "O* + SiF₄ → O–SiF₃* + F*. Si goes to a bridging O that isn't bonded to that Hf atom. A path with no barrier was found."}, {"member": "Ti", "note": "O* + TiF₄ → O–TiF₃* + F*. Ti goes to a bridging O of the same Hf atom. The Ti–O bond is already made at the path's start, and its forming may have a barrier. No path was converged up to one of its minima, so a higher saddle may lie there. Its own record lists a doubt.", "r²SCAN+rVV10": -2.4, "HSE06-D3(BJ)": -2.32, "rev-vdW-DF2": -1.84, "RPBE": -0.73, "ωB97M-V": -2.3}], "agreement": {"margin": 0.03, "all methods but RPBE": {"on_each_member's_sign": {"agree": 2, "disagree": 0}, "on_each_pair's_order": {"agree": 1, "disagree": 0}}, "all methods": {"on_each_member's_sign": {"agree": 2, "disagree": 0}, "on_each_pair's_order": {"agree": 1, "disagree": 0}}, "HSE06-D3(BJ) against r²SCAN+rVV10": {"on_each_member's_sign": {"agree": 2, "disagree": 0}, "on_each_pair's_order": {"agree": 1, "disagree": 0}, "mean_difference": 0.25, "mean_absolute_difference_as_percent_of_the_mean_size": 14.0, "mean_absolute_difference_in_changes_between_members_as_percent_of_their_mean_size": 9.6}, "rev-vdW-DF2 against r²SCAN+rVV10": {"on_each_member's_sign": {"agree": 2, "disagree": 0}, "on_each_pair's_order": {"agree": 1, "disagree": 0}, "mean_difference": 0.305, "mean_absolute_difference_as_percent_of_the_mean_size": 17.1, "mean_absolute_difference_in_changes_between_members_as_percent_of_their_mean_size": 14.3}, "ωB97M-V against r²SCAN+rVV10": {"on_each_member's_sign": {"agree": 2, "disagree": 0}, "on_each_pair's_order": {"agree": 1, "disagree": 0}, "mean_difference": 0.165, "mean_absolute_difference_as_percent_of_the_mean_size": 9.3, "mean_absolute_difference_in_changes_between_members_as_percent_of_their_mean_size": 3.7}, "RPBE against r²SCAN+rVV10": {"on_each_member's_sign": {"agree": 2, "disagree": 0}, "on_each_pair's_order": {"agree": 1, "disagree": 0}, "mean_difference": 1.21, "mean_absolute_difference_as_percent_of_the_mean_size": 67.7, "mean_absolute_difference_in_changes_between_members_as_percent_of_their_mean_size": 26.1}}}, {"quantity": "the adsorption energy, in eV", "methods_and_checks": ["A model of a step in thermal atomic layer etching. Materials and reagents are varied systematically, so this pair needn't be a known or workable etch. A star marks what is bound to the surface. Each gas is the one written molecule, though some would condense or form dimers, as those of Al and Ga do strongly. Plane-wave PAW DFT on slabs in the DFT code, with no zero-point terms. A learned potential proposed the structures, r²SCAN+rVV10 converged them, and any other method is a single point on those. This sort of step hasn't been checked against measurements on surfaces. RPBE has no dispersion term, so can put a state that dispersion binds, as it does a large adsorbed molecule, far too high. The methods' agreement is therefore also counted without it. A search with twice the effort and another seed led DFT to a highest saddle or a product over 0.1 eV lower in 8 of 28 repeated cases (by up to 1.19 eV), and to another sort of outcome in 3. On bare oxides alone, it found a lower one in 4 of 7. Products in which the halogen has also taken the site of one of the surface's O weren't sought, so the series leave out the few that turned up. "], "members": [{"member": "C", "note": "O* + CF₄ → O–CF₃* + F*. Its own record lists a doubt.", "r²SCAN+rVV10": -0.5, "HSE06-D3(BJ)": -0.34, "rev-vdW-DF2": -0.3, "RPBE": 0.27, "ωB97M-V": -0.48}, {"member": "Si", "note": "O* + SiF₄ → O–SiF₃* + F*. The gas is bound as an adduct, by its Si to the surface's O. A ligand has all but passed to the surface. Its own record lists a doubt.", "r²SCAN+rVV10": -2.43, "HSE06-D3(BJ)": -2.37, "rev-vdW-DF2": -2.02, "RPBE": -1.09, "ωB97M-V": -2.49}, {"member": "Ti", "note": "O* + TiF₄ → O–TiF₃* + F*. The gas is bound as an adduct, by its Ti to the surface's O. A ligand has all but passed to the surface. Its own record lists a doubt.", "r²SCAN+rVV10": -3.3, "HSE06-D3(BJ)": -3.25, "rev-vdW-DF2": -2.72, "RPBE": -1.56, "ωB97M-V": -3.33}], "agreement": {"margin": 0.03, "all methods but RPBE": {"on_each_member's_sign": {"agree": 3, "disagree": 0}, "on_each_pair's_order": {"agree": 3, "disagree": 0}}, "all methods": {"on_each_member's_sign": {"agree": 2, "disagree": 1}, "on_each_pair's_order": {"agree": 3, "disagree": 0}}, "HSE06-D3(BJ) against r²SCAN+rVV10": {"on_each_member's_sign": {"agree": 3, "disagree": 0}, "on_each_pair's_order": {"agree": 3, "disagree": 0}, "mean_difference": 0.09, "mean_absolute_difference_as_percent_of_the_mean_size": 4.3, "mean_absolute_difference_in_changes_between_members_as_percent_of_their_mean_size": 3.9}, "rev-vdW-DF2 against r²SCAN+rVV10": {"on_each_member's_sign": {"agree": 3, "disagree": 0}, "on_each_pair's_order": {"agree": 3, "disagree": 0}, "mean_difference": 0.397, "mean_absolute_difference_as_percent_of_the_mean_size": 19.1, "mean_absolute_difference_in_changes_between_members_as_percent_of_their_mean_size": 13.6}, "ωB97M-V against r²SCAN+rVV10": {"on_each_member's_sign": {"agree": 3, "disagree": 0}, "on_each_pair's_order": {"agree": 3, "disagree": 0}, "mean_difference": -0.0233, "mean_absolute_difference_as_percent_of_the_mean_size": 1.8, "mean_absolute_difference_in_changes_between_members_as_percent_of_their_mean_size": 2.9}, "RPBE against r²SCAN+rVV10": {"on_each_member's_sign": {"agree": 2, "disagree": 1}, "on_each_pair's_order": {"agree": 3, "disagree": 0}, "mean_difference": 1.28, "mean_absolute_difference_as_percent_of_the_mean_size": 61.8, "mean_absolute_difference_in_changes_between_members_as_percent_of_their_mean_size": 34.6}}}, {"quantity": "the reaction energy, in eV", "methods_and_checks": ["A model of a step in thermal atomic layer etching. Materials and reagents are varied systematically, so this pair needn't be a known or workable etch. A star marks what is bound to the surface. Each gas is the one written molecule, though some would condense or form dimers, as those of Al and Ga do strongly. Plane-wave PAW DFT on slabs in the DFT code, with no zero-point terms. A learned potential proposed the structures, r²SCAN+rVV10 converged them, and any other method is a single point on those. This sort of step hasn't been checked against measurements on surfaces. RPBE has no dispersion term, so can put a state that dispersion binds, as it does a large adsorbed molecule, far too high. The methods' agreement is therefore also counted without it. A search with twice the effort and another seed led DFT to a highest saddle or a product over 0.1 eV lower in 8 of 28 repeated cases (by up to 1.19 eV), and to another sort of outcome in 3. On bare oxides alone, it found a lower one in 4 of 7. Products in which the halogen has also taken the site of one of the surface's O weren't sought, so the series leave out the few that turned up. "], "members": [{"member": "C", "note": "O* + CF₄ → O–CF₃* + F*. It's to the lowest product that was found, and not the path's own. Its own record lists a doubt.", "r²SCAN+rVV10": -2.98, "HSE06-D3(BJ)": -2.88, "rev-vdW-DF2": -2.66, "RPBE": -1.9, "ωB97M-V": -3.03}, {"member": "S", "note": "O* + SF₄ → O–SF₃* + F*. It's to the lowest product that was found, and not the path's own. In that product the ligand is mainly on another metal atom than the reacting one. Its own record lists a doubt.", "r²SCAN+rVV10": -3.17, "HSE06-D3(BJ)": -3.01, "rev-vdW-DF2": -2.78, "RPBE": -1.73, "ωB97M-V": -3.14}, {"member": "Si", "note": "O* + SiF₄ → O–SiF₃* + F*. It's to the lowest product that was found, and not the path's own. Its own record lists a doubt.", "r²SCAN+rVV10": -3.0, "HSE06-D3(BJ)": -2.97, "rev-vdW-DF2": -2.56, "RPBE": -1.55, "ωB97M-V": -3.07}, {"member": "Ti", "note": "O* + TiF₄ → O–TiF₃* + F*. It's to the lowest product that was found, and not the path's own. Its own record lists a doubt.", "r²SCAN+rVV10": -3.62, "HSE06-D3(BJ)": -3.63, "rev-vdW-DF2": -3.04, "RPBE": -1.99, "ωB97M-V": -3.6}], "agreement": {"margin": 0.03, "all methods but RPBE": {"on_each_member's_sign": {"agree": 4, "disagree": 0}, "on_each_pair's_order": {"agree": 5, "disagree": 1}}, "all methods": {"on_each_member's_sign": {"agree": 4, "disagree": 0}, "on_each_pair's_order": {"agree": 4, "disagree": 2}}, "HSE06-D3(BJ) against r²SCAN+rVV10": {"on_each_member's_sign": {"agree": 4, "disagree": 0}, "on_each_pair's_order": {"agree": 5, "disagree": 0, "too_close_to_tell": 1}, "mean_difference": 0.07, "mean_absolute_difference_as_percent_of_the_mean_size": 2.3, "mean_absolute_difference_in_changes_between_members_as_percent_of_their_mean_size": 27.8}, "rev-vdW-DF2 against r²SCAN+rVV10": {"on_each_member's_sign": {"agree": 4, "disagree": 0}, "on_each_pair's_order": {"agree": 5, "disagree": 0, "too_close_to_tell": 1}, "mean_difference": 0.432, "mean_absolute_difference_as_percent_of_the_mean_size": 13.5, "mean_absolute_difference_in_changes_between_members_as_percent_of_their_mean_size": 39.7}, "ωB97M-V against r²SCAN+rVV10": {"on_each_member's_sign": {"agree": 4, "disagree": 0}, "on_each_pair's_order": {"agree": 5, "disagree": 0, "too_close_to_tell": 1}, "mean_difference": -0.0175, "mean_absolute_difference_as_percent_of_the_mean_size": 1.3, "mean_absolute_difference_in_changes_between_members_as_percent_of_their_mean_size": 17.7}, "RPBE against r²SCAN+rVV10": {"on_each_member's_sign": {"agree": 4, "disagree": 0}, "on_each_pair's_order": {"agree": 4, "disagree": 1, "too_close_to_tell": 1}, "mean_difference": 1.4, "mean_absolute_difference_as_percent_of_the_mean_size": 43.9, "mean_absolute_difference_in_changes_between_members_as_percent_of_their_mean_size": 79.4}}}]}